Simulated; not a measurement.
{"formula": "Ca2Mn2P2N", "space_group": "C2/m", "property": "altermagnetism and spin splitting", "method": {"name": "r²SCAN", "program": "dft", "known_error": "Its classing of a given order agreed with a second analysis for all 137 antiferromagnets in our tests, so it is as sure as the calculated order and structure."}, "notes": ["In the calculated order, spins are opposed in all of the Mn–Mn pairs at 2.81 Å and in none at 3.70 Å. The real crystal's pattern can be another.", "The remaining notes are on the crystal's structure and ground state.", "r²SCAN can give a metal moments that are too large, or that the real one lacks, and can choose the wrong order."], "values": {"is_altermagnet": false, "largest_spin_moment_within_a_sphere_μB": 2.78}, "structure": {"cell": {"a": 11.192, "b": 3.704, "c": 6.81, "beta": 122.34}, "sites": [["Ca", "4i", 0.4434, 0, 0.7042], ["Mn", "4i", 0.1859, 0, 0.0707], ["P", "4i", 0.1802, 0, 0.7128], ["N", "2a", 0, 0, 0]], "relaxed_in": "r²SCAN", "starting_structure": "a guess, made by putting other elements into a known structure and scaling its cell"}, "ground_state": {"method": "r²SCAN", "program": "dft", "energy_above_hull_meV_per_atom": 3, "magnetic_order": "antiferromagnetic"}, "notes_on_the_results": {"notes": ["It isn't an altermagnet, since a translation takes one spin's atoms to the other's, which makes the two spins' bands the same at every k-point. None of the orders that were searched is one."]}}